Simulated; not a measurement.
{"formula": "Ca4InSn3", "space_group": "Pmm2", "property": "plasma frequency and Fermi velocity", "method": {"name": "r²SCAN", "program": "The DFT code and BoltzTraP2 26.3.1", "known_error": "In our tests on 28 metals, its plasma frequencies missed the measured ones by 13% in the median and were mostly too high, most of all in the magnets Fe and FeSn, at 1.7 and 2.6 times the measured."}, "notes": ["BoltzTraP2 interpolated the bands from 392 irreducible k-points. The sums over the Fermi surface are at 300 K, without spin–orbit coupling. The plasma frequency is Drude's, unscreened. All electrons are taken to have one mean free path λ, which isn't calculated. Correlations that make electrons heavier are left out."], "values": {"plasma_frequency_eV": 2.34, "rms_fermi_velocity_1e5_m_per_s": 5.3, "resistivity_times_mean_free_path_1e-16_ohm_m2": 50.5, "lowest_plasma_frequency_eV": 0.9, "highest_plasma_frequency_eV": 3.49, "resistivity_times_mean_free_path_along_best_axis_1e-16_ohm_m2": 24.5, "resistivity_times_mean_free_path_along_worst_axis_1e-16_ohm_m2": 230}, "structure": {"cell": {"a": 4.46, "b": 4.774, "c": 11.489}, "sites": [["Ca", "1a", 0, 0, 0], ["Ca", "1b", 0, 0.5, 0.501], ["Ca", "1c", 0.5, 0, 0.7313], ["Ca", "1d", 0.5, 0.5, 0.2332], ["In", "1a", 0, 0, 0.2844], ["Sn", "1b", 0, 0.5, 0.7842], ["Sn", "1c", 0.5, 0, 0.4484], ["Sn", "1d", 0.5, 0.5, 0.9487]], "relaxed_in": "r²SCAN", "starting_structure": "a guess, made by putting other elements into a known structure and scaling its cell"}, "ground_state": {"method": "r²SCAN", "program": "dft", "energy_above_hull_meV_per_atom": 0, "magnetic_order": "none"}, "notes_on_the_results": {"notes": ["The plasma frequency is 3.49 eV along b, 1.84 along a and 0.90 along c, with a root mean square of 2.34. On their own k-mesh, these sums have 0.23 states per eV and atom at the Fermi level.", "The resistivity times λ is 24.5 × 10⁻¹⁶ Ω m² along b, 70.7 along a and 230 along c, with a harmonic mean of 50.5."]}, "run_times": {"this_property": ["r²SCAN single point with band energies (8 atoms, 192 k-points, bands at 64 k-points): 56 s on 4 vCPUs (Intel Xeon).", "r²SCAN single point with band energies, 4 runs (8 atoms, 192 k-points): from 8 s (bands at 158 k-points) to 11 s (bands at 320 k-points) on 16 vCPUs (AMD EPYC), summing to 39 s.", "BoltzTraP2, band interpolation and Boltzmann transport, 3 runs (8 atoms, 4 bands): from 3 s (64 irreducible k-points) to 4 s (392 irreducible k-points) on 4 vCPUs (Intel Xeon), summing to 10 s.", "Together these used 15 vCPU-minutes."]}}